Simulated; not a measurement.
{"formula": "Ni2Rh2GeSi", "space_group": "Pmc2_1", "property": "plasma frequency and Fermi velocity", "method": {"name": "r²SCAN", "program": "The DFT code and BoltzTraP2 26.3.1", "known_error": "In our tests on 28 metals, its plasma frequencies missed the measured ones by 13% in the median and were mostly too high, most of all in the magnets Fe and FeSn, at 1.7 and 2.6 times the measured."}, "notes": ["BoltzTraP2 interpolated the bands from 610 irreducible k-points. The sums over the Fermi surface are at 300 K, without spin–orbit coupling. The plasma frequency is Drude's, unscreened. All electrons are taken to have one mean free path λ, which isn't calculated. Correlations that make electrons heavier are left out."], "values": {"plasma_frequency_eV": 2.55, "rms_fermi_velocity_1e5_m_per_s": 2.1, "resistivity_times_mean_free_path_1e-16_ohm_m2": 17.1, "lowest_plasma_frequency_eV": 2.2, "highest_plasma_frequency_eV": 2.89, "resistivity_times_mean_free_path_along_best_axis_1e-16_ohm_m2": 14.6, "resistivity_times_mean_free_path_along_worst_axis_1e-16_ohm_m2": 21.5}, "structure": {"cell": {"a": 3.685, "b": 7.076, "c": 5.689}, "sites": [["Ni", "2a", 0, 0.2001, 0], ["Ni", "2b", 0.5, 0.3135, 0.2862], ["Rh", "2a", 0, 0.4327, 0.6131], ["Rh", "2b", 0.5, 0.077, 0.6914], ["Ge", "2a", 0, 0.1223, 0.3971], ["Si", "2b", 0.5, 0.3774, 0.895]], "relaxed_in": "r²SCAN", "starting_structure": "a guess, made by putting other elements into another crystal's structure, and relaxing or resizing it with learned potentials"}, "ground_state": {"method": "r²SCAN", "program": "dft", "energy_above_hull_meV_per_atom": 2, "magnetic_order": "none"}, "notes_on_the_results": {"notes": ["The plasma frequency is 2.89 eV along a, 2.50 along c and 2.20 along b, with a root mean square of 2.55. On their own k-mesh, these sums have 0.70 states per eV and atom at the Fermi level.", "The resistivity times λ is 14.6 × 10⁻¹⁶ Ω m² along a, 16.6 along c and 21.5 along b, with a harmonic mean of 17.1."]}, "run_times": {"this_property": ["r²SCAN single point with band energies, 5 runs (12 atoms, 280 k-points): from 12 s (bands at 96 k-points) to 51 s (bands at 320 k-points) on 16 vCPUs, summing to 2.4 min.", "BoltzTraP2, band interpolation and Boltzmann transport, 3 runs (12 atoms, 6 bands): from 4 s (96 irreducible k-points) to 5 s (610 irreducible k-points) on 4 vCPUs (AMD EPYC), summing to 13 s.", "Together these used 39 vCPU-minutes."]}}